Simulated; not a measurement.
{"material": "C2/c Ba₂ZnO₃(001) on P4mm BaTiO₃(100)", "family": "junctions of semiconductors and insulators", "design": {"substrate": "BaTiO3", "film": "Ba2ZnO3", "fit": 1}, "method": "One abrupt interface between two stoichiometric slabs in vacuum, at 0 K, with the film strained to the substrate. Indices are on the axes of each space group's standard setting. Each crystal was relaxed beforehand in r²SCAN+rVV10 in VASP. The learned potential PET-MAD ranked its faces and endings, and with D3 chose the arrangement, and but for magnetic metals and some other magnets set the film's thinning and inner displacements and each slab's far face, which DFT holds as they are. r²SCAN+rVV10 in our DFT code (PAW, 480 eV, dipole correction) relaxed up to 6 Å on each side of the interface, and the same atoms of each slab alone, for up to three pairs of endings. The values are those of the pair with the highest work of separation less the cost of its two cuts, which is the potential's less what the bare slabs gain in DFT. Band edges are those of the unstrained bulk crystals in HSE06, plus any spin–orbit shift from r²SCAN in VASP, lined up by the atoms' potentials in each slab's middle, and followed to the interface along any field there.", "check_against_measurements": {"summary": "The valence offsets were compared with published measurements on 103 pairs, whatever face was measured, and the conduction offsets on 40, many of them derived from measured gaps. They were 0.91 and 0.93 eV off (root mean square). Half of the valence offsets were within 0.38 eV, but 19 missed by over 1 eV, and the worst by 3.9 eV. Sorted afterwards, those with a face that is said to be made neutral by a partly filled plane, or with a warning of a field, did no better than predicting no change, and those with a gap of over 6 eV were about 1.2 eV off. The work and the dipole are unchecked. About a fifth of the library was added after this comparison: most of its magnets, ordered alloys and semimetals, every crystal of over 24 atoms, and those with Pr, Nd or a noble gas.", "properties": {"valence offset": {"bar": "missed, with a mean error in a change of 0.92 eV, against a bar of 0.35 and 1.76 for predicting no change", "least_change_taken_as_resolved": "0.95 eV"}, "conduction offset": {"bar": "missed, with a mean error in a change of 0.70 eV, against a bar of 0.35 and 1.42 for predicting no change", "least_change_taken_as_resolved": "0.95 eV"}}}, "known_limit": "Our DFT code often warns that a k-mesh, which is shifted off Γ, lacks the crystal's symmetry. For 107 bulk crystals with that warning, the HSE06 gaps were within 0.1 eV of VASP's. Its effect on the slabs is untested.", "warnings": ["Nothing tests how far the two crystals would react in time, or whether this interface could be grown. Other faces, endings or oxygen contents can give very different values."], "caution": "Some of these results are doubtful; see the notes after them.", "substrate": {"formula": "BaTiO3", "space_group": "P4mm", "lattice_lengths_A": [3.976, 3.976, 4.038], "face": "(100)", "cells_in_the_ending": 1, "outer_planes_before_relaxing": "TiO₂, BaO at 2.0 Å", "on_the_relaxed_bare_face": "each element's outermost atom lies at a depth of 0.0 Å for O, 0.1 Å for Ti and 1.9 Å for Ba", "hse06_gap_eV": 3.28, "r2scan_rvv10_gap_without_spin_orbit_coupling_eV": 2.21, "spin_orbit_coupling_included": true, "bare_ionisation_energy_eV": 7.46, "bare_electron_affinity_eV": 4.17}, "film": {"formula": "Ba2ZnO3", "space_group": "C2/c", "lattice_lengths_A": [5.803, 11.328, 12.557], "face": "(001)", "cells_in_the_ending": 1, "outer_planes_before_relaxing": "O, Ba at 0.5 Å, BaO at 1.4 Å, Zn at 1.6 Å", "on_the_relaxed_bare_face": "each element's outermost atom lies at a depth of 0.0 Å for O, 0.3 Å for Ba and 1.4 Å for Zn", "note": "The lattice lengths are the unstrained crystal's, and the bare levels the strained film's.", "hse06_gap_eV": 4.47, "r2scan_rvv10_gap_without_spin_orbit_coupling_eV": 3.44, "spin_orbit_coupling_included": true, "bare_ionisation_energy_eV": 5.2, "bare_electron_affinity_eV": 0.73}, "fit": "2 cells of Ba₂ZnO₃(001) on 4 of BaTiO₃(100), with [100] along [011], in 64.2 Å² and 172 atoms; the film is strained by +0.3% and −2.6% in the plane and +1.0% along its normal", "values": {"valence_offset_eV": -0.54, "conduction_offset_eV": 0.64, "work_of_separation_J_per_m2": 2.44, "shortest_distance_across_A": 1.82, "interface_dipole_eV": -2.8, "alignment": "straddling (type I), with the lower conduction edge in BaTiO₃ and the higher valence edge in BaTiO₃"}, "standard_errors": {}, "definitions": {"valence_offset_eV": "The film's valence edge less the substrate's.", "conduction_offset_eV": "The film's conduction edge less the substrate's.", "work_of_separation_J_per_m2": "The energy to part the interface into two relaxed slabs, with the film still strained.", "shortest_distance_across_A": "The shortest distance between an atom of the substrate and one of the film.", "interface_dipole_eV": "How far joining raises the film's levels against the substrate's, from where a common vacuum level puts them."}, "search": ["the learned potential PET-MAD, with D3's dispersion, relaxed 32 placings of 2 pairs of endings, and has a work of separation of 2.49 J/m² for this one", "BaTiO₃ ends, before relaxing and in one cell of its face, in TiO₂, BaO at 2.0 Å", "Ba₂ZnO₃ ends, before relaxing and in one cell of its face, in O, Ba at 0.5 Å, BaO at 1.4 Å, Zn at 1.6 Å"], "other_endings": [], "bonding": "shortest distance across 1.82 Å (O–Ti, the film's atom first); contacts within 1.17 times their covalent radii and 0.7 Å of both atoms' shortest: O–Ti 6.2 per nm² at 1.82–2.10 Å, Ba–O 24.9 per nm² at 2.70–2.96 Å", "structure": {"cell_A": [[3.976, 4.038, 0.0], [-7.952, 8.076, 0.0], [0.0, 0.0, 50.4]], "symbols": "Ba O Ti O O Ba O Ti O O Ba O Ti O O Ba O Ti O O Ba O Ti O O Ba O Ti O O Ba O Ti O O Ba O Ti O O Ba O Ti O O Ba O Ti O O Ba O Ti O O Ba O Ti O O Ba O Ti O O Ba O Ti O O Ba O Ti O O Ba O Ti O O Ba O Ti O O Ba O Ti O O Ba O Ti O O Ba O Ti O O O Ba O Ba Zn O O Zn Ba O Ba O O Ba O Ba Zn O O Zn Ba O Ba O O Ba O Ba Zn O O Zn Ba O Ba O O Ba O Ba Zn O O Zn Ba O Ba O O Ba O Ba Zn O O Zn Ba O Ba O O Ba O Ba Zn O O Zn Ba O Ba O", "substrate_atoms": 100, "positions_from_the_learned_potential_A": [[-3.97, 4.06, 6.56], [-2.0, 6.01, 6.51], [-1.97, 6.11, 8.4], [-1.99, 8.01, 8.41], [-3.98, 6.02, 8.42], [-3.97, 4.05, 10.46], [-1.99, 6.01, 10.45], [-1.99, 6.13, 12.42], [-1.99, 7.99, 12.42], [-3.98, 6.01, 12.42], [-3.98, 4.05, 14.41], [-1.99, 6.01, 14.41], [-1.99, 6.13, 16.4], [-1.99, 7.99, 16.4], [-3.98, 6.01, 16.4], [-3.98, 4.05, 18.39], [-1.99, 6.01, 18.39], [-2.05, 6.13, 20.35], [-1.97, 7.97, 20.37], [-3.92, 6.01, 20.37], [-4.0, 4.07, 22.36], [-1.99, 6.03, 22.4], [-2.02, 6.14, 24.32], [-1.97, 8.01, 24.44], [-3.92, 6.03, 24.45], [-3.97, 8.1, 6.56], [-2.0, 10.04, 6.51], [-5.95, 6.11, 8.4], [-5.97, 8.01, 8.41], [-3.98, 10.06, 8.42], [-3.97, 8.09, 10.46], [-1.99, 10.05, 10.45], [-5.96, 6.13, 12.42], [-5.96, 7.99, 12.42], [-3.98, 10.05, 12.42], [-3.98, 8.09, 14.41], [-1.99, 10.05, 14.41], [-5.96, 6.13, 16.4], [-5.96, 7.99, 16.4], [-3.98, 10.05, 16.4], [-3.98, 8.09, 18.39], [-1.99, 10.05, 18.39], [-6.03, 6.15, 20.41], [-5.95, 7.99, 20.38], [-3.94, 10.05, 20.38], [-3.99, 8.1, 22.36], [-1.94, 10.04, 22.33], [-6.02, 6.16, 24.45], [-5.93, 8.01, 24.3], [-3.93, 10.05, 24.33], [0.01, 0.02, 6.56], [-5.97, 10.04, 6.51], [2.0, 2.07, 8.4], [1.99, 3.97, 8.41], [-0.01, 1.98, 8.42], [0.0, 0.01, 10.46], [-5.97, 10.05, 10.45], [1.99, 2.09, 12.42], [1.99, 3.95, 12.42], [0.0, 1.97, 12.42], [0.0, 0.01, 14.41], [-5.96, 10.05, 14.41], [1.99, 2.09, 16.4], [1.99, 3.95, 16.4], [0.0, 1.97, 16.4], [0.0, 0.01, 18.39], [-5.96, 10.05, 18.39], [1.92, 2.1, 20.4], [1.99, 3.96, 20.37], [0.02, 1.97, 20.37], [3.95, 4.05, 22.38], [-5.96, 10.06, 22.32], [1.94, 2.07, 24.39], [1.98, 3.96, 24.4], [0.01, 1.96, 24.42], [0.01, 4.06, 6.56], [1.98, 6.01, 6.51], [-1.97, 2.07, 8.4], [-1.99, 3.97, 8.41], [-0.01, 6.02, 8.42], [0.0, 4.05, 10.46], [1.99, 6.01, 10.45], [-1.99, 2.09, 12.42], [-1.99, 3.95, 12.42], [0.0, 6.01, 12.42], [0.0, 4.05, 14.41], [1.99, 6.01, 14.41], [-1.99, 2.09, 16.4], [-1.99, 3.95, 16.4], [0.0, 6.01, 16.4], [0.0, 4.05, 18.39], [1.99, 6.01, 18.39], [-2.04, 2.08, 20.38], [-1.98, 3.94, 20.39], [0.04, 6.0, 20.39], [-0.03, 4.04, 22.37], [2.01, 6.0, 22.38], [1.89, 6.11, 24.36], [-1.99, 3.93, 24.38], [0.02, 6.02, 24.31], [0.51, 2.5, 43.89], [2.23, 4.35, 43.57], [0.41, 5.83, 42.7], [-1.13, 3.73, 42.48], [-0.74, 7.42, 42.53], [-3.63, 4.6, 41.41], [-0.43, 1.28, 41.34], [-2.5, 5.68, 40.26], [1.11, 6.03, 40.07], [-0.98, 4.46, 39.86], [0.64, 2.45, 39.13], [2.59, 4.33, 38.6], [0.38, 7.01, 37.75], [-1.66, 4.82, 37.23], [-0.06, 2.79, 36.49], [1.84, 5.3, 36.24], [1.47, 1.62, 36.11], [2.61, 2.74, 34.99], [-0.6, 6.03, 35.02], [3.73, 3.91, 33.91], [0.12, 3.54, 33.78], [2.55, 5.43, 33.53], [0.58, 7.08, 32.79], [-1.52, 5.08, 32.27], [1.03, 2.75, 31.43], [3.07, 4.77, 30.99], [0.95, 6.36, 29.88], [-0.56, 4.22, 30.03], [-0.19, 7.95, 29.8], [-2.92, 5.12, 29.0], [-0.08, 2.12, 28.61], [-2.13, 6.41, 27.99], [-3.97, 4.11, 26.35], [-1.8, 5.91, 26.27], [0.05, 3.85, 26.35], [1.83, 6.02, 26.4], [-1.48, 8.55, 43.89], [-3.73, 6.37, 43.57], [-5.56, 7.85, 42.7], [-3.12, 9.78, 42.48], [1.25, 1.36, 42.53], [2.33, 2.59, 41.41], [-2.42, 7.33, 41.34], [3.47, 3.66, 40.26], [-4.86, 8.05, 40.07], [-2.97, 10.52, 39.86], [-1.34, 8.51, 39.13], [-3.38, 6.35, 38.6], [-5.58, 9.03, 37.75], [-3.64, 10.87, 37.23], [-2.05, 8.84, 36.49], [-4.13, 7.32, 36.24], [-0.52, 7.68, 36.11], [-3.36, 4.76, 34.99], [-6.56, 8.05, 35.02], [-2.24, 5.93, 33.91], [-1.87, 9.6, 33.78], [-3.41, 7.45, 33.53], [-5.39, 9.1, 32.79], [-3.51, 11.14, 32.27], [-0.96, 8.81, 31.43], [-3.14, 6.89, 30.96], [-5.16, 8.56, 29.9], [-2.64, 10.32, 29.67], [1.71, 2.06, 29.44], [2.4, 3.74, 28.7], [-1.84, 8.06, 28.72], [2.04, 5.69, 28.32], [3.92, 4.09, 26.42], [-5.89, 9.96, 26.2], [-4.06, 8.2, 26.32], [-6.01, 6.15, 26.33]], "relaxed_positions_A": [[-3.97, 4.06, 6.56], [-2.0, 6.01, 6.51], [-1.97, 6.11, 8.4], [-1.99, 8.01, 8.41], [-3.98, 6.02, 8.42], [-3.97, 4.05, 10.46], [-1.99, 6.01, 10.45], [-1.99, 6.13, 12.42], [-1.99, 7.99, 12.42], [-3.98, 6.01, 12.42], [-3.98, 4.05, 14.41], [-1.99, 6.01, 14.41], [-1.99, 6.13, 16.4], [-1.99, 7.99, 16.4], [-3.98, 6.01, 16.4], [-3.98, 4.05, 18.39], [-1.99, 6.01, 18.39], [-2.04, 6.13, 20.34], [-1.97, 7.97, 20.37], [-3.92, 6.01, 20.37], [-4.0, 4.07, 22.36], [-1.99, 6.02, 22.4], [-2.01, 6.14, 24.32], [-1.97, 8.0, 24.43], [-3.93, 6.03, 24.44], [-3.97, 8.1, 6.56], [-2.0, 10.04, 6.51], [-5.95, 6.11, 8.4], [-5.97, 8.01, 8.41], [-3.98, 10.06, 8.42], [-3.97, 8.09, 10.46], [-1.99, 10.05, 10.45], [-5.96, 6.13, 12.42], [-5.96, 7.99, 12.42], [-3.98, 10.05, 12.42], [-3.98, 8.09, 14.41], [-1.99, 10.05, 14.41], [-5.96, 6.13, 16.4], [-5.96, 7.99, 16.4], [-3.98, 10.05, 16.4], [-3.98, 8.09, 18.39], [-1.99, 10.05, 18.39], [-6.02, 6.14, 20.41], [-5.95, 8.0, 20.37], [-3.95, 10.05, 20.38], [-3.99, 8.1, 22.35], [-1.94, 10.04, 22.33], [-6.01, 6.16, 24.45], [-5.93, 8.01, 24.3], [-3.93, 10.05, 24.33], [0.01, 0.02, 6.56], [-5.97, 10.04, 6.51], [2.0, 2.07, 8.4], [1.99, 3.97, 8.41], [-0.01, 1.98, 8.42], [0.0, 0.01, 10.46], [-5.97, 10.05, 10.45], [1.99, 2.09, 12.42], [1.99, 3.95, 12.42], [0.0, 1.97, 12.42], [0.0, 0.01, 14.41], [-5.96, 10.05, 14.41], [1.99, 2.09, 16.4], [1.99, 3.95, 16.4], [0.0, 1.97, 16.4], [0.0, 0.01, 18.39], [-5.96, 10.05, 18.39], [1.94, 2.1, 20.39], [1.99, 3.96, 20.37], [0.01, 1.97, 20.37], [3.96, 4.05, 22.37], [-5.97, 10.06, 22.32], [1.95, 2.06, 24.39], [1.98, 3.97, 24.4], [-0.0, 1.96, 24.42], [0.01, 4.06, 6.56], [1.98, 6.01, 6.51], [-1.97, 2.07, 8.4], [-1.99, 3.97, 8.41], [-0.01, 6.02, 8.42], [0.0, 4.05, 10.46], [1.99, 6.01, 10.45], [-1.99, 2.09, 12.42], [-1.99, 3.95, 12.42], [0.0, 6.01, 12.42], [0.0, 4.05, 14.41], [1.99, 6.01, 14.41], [-1.99, 2.09, 16.4], [-1.99, 3.95, 16.4], [0.0, 6.01, 16.4], [0.0, 4.05, 18.39], [1.99, 6.01, 18.39], [-2.03, 2.08, 20.36], [-1.98, 3.94, 20.39], [0.03, 6.0, 20.39], [-0.02, 4.03, 22.36], [2.0, 6.0, 22.4], [1.9, 6.1, 24.34], [-1.99, 3.92, 24.39], [0.01, 6.01, 24.32], [0.51, 2.5, 43.91], [2.23, 4.35, 43.59], [0.41, 5.83, 42.72], [-1.13, 3.73, 42.5], [-0.74, 7.42, 42.55], [-3.63, 4.61, 41.43], [-0.43, 1.28, 41.36], [-2.5, 5.68, 40.28], [1.11, 6.03, 40.09], [-0.98, 4.46, 39.88], [0.64, 2.45, 39.15], [2.59, 4.33, 38.62], [0.38, 7.02, 37.77], [-1.66, 4.82, 37.26], [-0.06, 2.79, 36.51], [1.84, 5.31, 36.26], [1.47, 1.63, 36.13], [2.61, 2.74, 35.01], [-0.6, 6.03, 35.04], [3.73, 3.91, 33.93], [0.12, 3.55, 33.8], [2.55, 5.43, 33.55], [0.58, 7.08, 32.81], [-1.52, 5.09, 32.29], [1.03, 2.76, 31.45], [3.09, 4.79, 31.01], [0.98, 6.35, 29.92], [-0.56, 4.24, 30.03], [-0.18, 7.94, 29.83], [-2.91, 5.12, 29.03], [-0.05, 2.16, 28.63], [-2.13, 6.4, 28.0], [-3.96, 4.1, 26.35], [-1.82, 5.91, 26.28], [0.05, 3.86, 26.35], [1.82, 6.01, 26.44], [-1.48, 8.56, 43.91], [-3.73, 6.37, 43.59], [-5.56, 7.85, 42.72], [-3.12, 9.78, 42.5], [1.25, 1.36, 42.55], [2.34, 2.59, 41.43], [-2.41, 7.34, 41.36], [3.47, 3.67, 40.28], [-4.85, 8.05, 40.09], [-2.97, 10.52, 39.88], [-1.34, 8.51, 39.15], [-3.38, 6.35, 38.62], [-5.58, 9.03, 37.77], [-3.64, 10.88, 37.26], [-2.05, 8.85, 36.51], [-4.12, 7.32, 36.26], [-0.52, 7.68, 36.13], [-3.36, 4.76, 35.01], [-6.56, 8.05, 35.04], [-2.24, 5.93, 33.93], [-1.87, 9.6, 33.8], [-3.41, 7.45, 33.55], [-5.39, 9.1, 32.81], [-3.51, 11.14, 32.29], [-0.96, 8.81, 31.45], [-3.15, 6.9, 30.97], [-5.12, 8.57, 29.94], [-2.67, 10.33, 29.62], [1.73, 2.06, 29.45], [2.5, 3.72, 28.74], [-1.83, 8.06, 28.75], [2.08, 5.68, 28.33], [3.92, 4.09, 26.39], [-5.89, 9.96, 26.2], [-4.05, 8.2, 26.3], [-6.01, 6.15, 26.33]], "largest_force_eV_per_A": 0.05}, "notes_on_the_results": {"warnings": ["The joined cell has rearranged, moving an atom of Ba in Ba₂ZnO₃ by 3.7 Å, and another search could end elsewhere.", "The crystals have begun to react or mix, and the values include that. These atoms have lost at least half of their shortest bonds to their own crystal, and are bonded to the other: 2 O of Ba₂ZnO₃ (from Zn to Ti)."]}, "run_times": ["structure search with the learned potential PET-MAD and D3 (172 atoms): 681 s on 16 vCPUs (AMD EPYC).", "r²SCAN+rVV10 potentials and edges of a bulk crystal in our DFT code, 2 runs (5 to 24 atoms): 7 to 14 s each on 16 vCPUs (AMD EPYC, Intel Xeon).", "HSE06 band edges of a bulk crystal in our DFT code (5 atoms): 14 s on 16 vCPUs (Intel Xeon).", "HSE06 band edges of a bulk crystal in our DFT code (24 atoms): 9 s on 60 vCPUs (AMD EPYC).", "r²SCAN+rVV10 relaxation of a slab in our DFT code, 3 runs (72 to 172 atoms): 89 to 667 s each on 16 vCPUs (AMD EPYC).", "r²SCAN+rVV10 single point of a slab in our DFT code, 3 runs (72 to 172 atoms): 31 to 339 s each on 16 vCPUs (AMD EPYC, Intel Xeon)."]}